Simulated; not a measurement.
{"formula": "InHf5S8", "space_group": "C2/m", "property": "plasma frequency and Fermi velocity", "method": {"name": "r²SCAN", "program": "The DFT code and BoltzTraP2 26.3.1", "known_error": "In our tests on 28 metals, its plasma frequencies missed the measured ones by 13% in the median and were mostly too high, most of all in the magnets Fe and FeSn, at 1.7 and 2.6 times the measured."}, "notes": ["BoltzTraP2 interpolated the bands from 1352 irreducible k-points. The sums over the Fermi surface are at 300 K, without spin–orbit coupling. The plasma frequency is Drude's, unscreened. All electrons are taken to have one mean free path λ, which isn't calculated. Correlations that make electrons heavier are left out."], "values": {"plasma_frequency_eV": 2.22, "rms_fermi_velocity_1e5_m_per_s": 2.7, "resistivity_times_mean_free_path_1e-16_ohm_m2": 29.9, "lowest_plasma_frequency_eV": 1.32, "highest_plasma_frequency_eV": 3.21, "resistivity_times_mean_free_path_along_best_axis_1e-16_ohm_m2": 15.1, "resistivity_times_mean_free_path_along_worst_axis_1e-16_ohm_m2": 76.7}, "structure": {"cell": {"a": 18.459, "b": 3.556, "c": 9.414, "beta": 104.28}, "sites": [["In", "2a", 0, 0, 0], ["Hf", "2d", 0, 0.5, 0.5], ["Hf", "4i", 0.1679, 0, 0.4931], ["Hf", "4i", 0.2063, 0, 0.8493], ["S", "4i", 0.0766, 0, 0.6638], ["S", "4i", 0.2581, 0, 0.3256], ["S", "4i", 0.3391, 0, 0.0024], ["S", "4i", 0.4105, 0, 0.6677]], "relaxed_in": "r²SCAN", "starting_structure": "a guess, made by putting other elements into another crystal's structure, and relaxing or resizing it with learned potentials"}, "ground_state": {"method": "r²SCAN", "program": "dft", "energy_above_hull_meV_per_atom": 67, "magnetic_order": "none"}, "notes_on_the_results": {"notes": ["The plasma frequency is 3.21 eV along b, 1.66 at 2° from [10−1] and 1.32 at 21° from the normal to the ab plane, with a root mean square of 2.22. On their own k-mesh, these sums have 0.55 states per eV and atom at the Fermi level.", "The resistivity times λ is 15.1 × 10⁻¹⁶ Ω m² along b, 47.7 at 2° from [10−1] and 76.7 at 21° from the normal to the ab plane, with a harmonic mean of 29.9."]}, "run_times": {"this_property": ["r²SCAN single point with band energies, 7 runs (14 atoms, 192 k-points): from 14 s (bands at 74 k-points) to 1.7 min (bands at 1,352 k-points) on 16 vCPUs, summing to 3.6 min.", "BoltzTraP2, band interpolation and Boltzmann transport, 4 runs (14 atoms, 5 bands): from 2 s (74 irreducible k-points) to 7 s (1,352 irreducible k-points) on 4 vCPUs (AMD EPYC), summing to 14 s.", "Together these used 58 vCPU-minutes."]}}